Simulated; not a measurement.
{"formula": "SrSnSi3O9", "space_group": "P-6c2", "property": "surface energy and band edges", "of": {"face": "(1 0 -1 2)", "terminations": ["O, with O at 1.10 Å and O at 1.42 Å beneath it as cut", "O, with Si at 1.54 Å beneath it as cut"]}, "method": {"name": "r²SCAN on a slab", "program": "dft"}, "notes": ["The cut isn't flat, but goes round some atoms.", "The cut breaks 6.0 Sn–O (2.05 Å) and 6.0 Sr–O (2.64 Å) bonds per nm², for the two new faces together.", "The slab's two sides differ, so its energy and stress are their means, and any pair of numbers is in the order of the terminations.", "The slab is bare and stoichiometric. A learned potential (PET-OMat) chose its cut.", "The values leave out spin–orbit coupling.", "The remaining notes are on the crystal's structure and ground state.", "The gap in r²SCAN is typically 20 to 30% too narrow, by our tests."], "caution": "Some of these results are doubtful; see the notes after them.", "structure": {"cell": {"a": 6.614, "c": 9.902}, "sites": [["Sr", "2a", 0, 0, 0], ["Sn", "2c", "1/3", "2/3", 0], ["Si", "6k", 0.4379, 0.0497, 0.25], ["O", "6k", 0.4157, 0.2852, 0.25], ["O", "12l", 0.0873, 0.3969, 0.1135]], "relaxed_in": "r²SCAN", "starting_structure": "a guess, made by putting other elements into another crystal's structure, and relaxing or resizing it with learned potentials", "slab": {"atoms": 140, "thickness_A": 18.7, "surface_cell": {"a": 6.61, "b": 15.14, "gamma": 90.0}}}, "values": {"mean_surface_energy_J_per_m2": null, "ionisation_energy_eV": null, "electron_affinity_eV": null}, "ground_state": {"method": "r²SCAN", "program": "dft", "energy_above_hull_meV_per_atom": 0, "magnetic_order": "none"}, "notes_on_the_results": {"notes": ["As cut, the slab has an electric field inside, from a polar cut or from charge that passes between its sides, and it wasn't relaxed. Another termination of this face needn't have one. Such a field tilts a slab's levels, and makes its energy depend on its thickness. So its figures are unreliable, and none is given as a value."], "on_the_method": {"known_error": "None applies, since it gives no value."}}, "run_times": {"this_property": ["The learned potential PET-OMat, first guess at the structure, which DFT may not use (28 atoms): 7 s on 4 vCPUs (Intel Xeon).", "The learned potential PET-OMat, screening and relaxations of candidate slabs, 6 runs: from 2.2 min (at most 128 atoms, 1 face) to 10 min (at most 128 atoms, 9 faces) on 16 vCPUs (Intel Xeon), summing to 28 min.", "r²SCAN single point, 18 runs: from 27 s (56 atoms, 24 k-points) to 16 min (140 atoms, 45 k-points, cell with vacuum) on 16 vCPUs (Intel Xeon), summing to 76 min.", "r²SCAN single point, 4 runs (28 atoms): from 50 s (60 k-points) to 67 s (99 k-points) on 4 vCPUs (Intel Xeon), summing to 3.7 min.", "r²SCAN relaxation in a fixed cell, 4 runs (cell with vacuum): from 74 s (112 atoms, 6 k-points, 6 steps) to 6.5 min (168 atoms, 6 k-points, 11 steps) on 16 vCPUs (Intel Xeon), summing to 14 min.", "r²SCAN single point with band energies, 2 runs (168 atoms, cell with vacuum): 6.4 min (8 k-points, bands at 14 k-points) and 9.3 min (9 k-points, bands at 12 k-points) on 16 vCPUs (Intel Xeon).", "r²SCAN single point with band energies, 2 runs (28 atoms, bands at 1 k-point): 18 s (18 k-points) and 20 s (48 k-points) on 4 vCPUs (Intel Xeon).", "HSE06 single point with band energies (28 atoms, 18 k-points, bands at 1 k-point): 30 s on 16 vCPUs (AMD EPYC).", "HSE06 single point, 2 runs (112 atoms, 4 k-points, cell with vacuum): 6.5 to 11 min each on 16 vCPUs (Intel Xeon).", "Together these used 41 vCPU-hours.", "These runs were for 6 cuts of its faces together."]}}